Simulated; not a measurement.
{"formula": "RbAt2F", "space_group": "P4/mmm", "property": "orbital make-up of the electronic states", "method": {"name": "r²SCAN+rVV10, with Löwdin's projections of the states", "program": "our DFT code", "known_error": "In our tests on 61 crystals, our DFT code and VASP agreed within 0.05 eV on a centre and 1 point on a share nine times in ten, but another choice of orbitals often changes a share by 10 to 60% of itself, and typically moves a centre by 0.1 eV, or by 0.3 for an early metal's d and 0.7 for a metal's p."}, "notes": ["Our DFT code projects the states on free atoms' orbitals, made orthogonal by Löwdin's method, and our own script averages over energy, so counts and shares are approximate.", "A shell's centre is the mean energy of the middle 80% of its filled states, over all its element's atoms, and its marks are the means around their 10% and 90% points. Its count includes its share of the bonds, so a formally empty shell has one too.", "What a shell has below the lowest energy that is counted, as in the 2s bands of N, O and F, is left out, so its count can be short.", "Energies are from the valence-band top, and states are counted down to −12 eV, or −17 for Rb 4p. A shell may have gaps between its marks, so its centre is a mean and needn't be a level. Weight in a distant band can pull a mark far out, and the centre too.", "The shares of the highest filled and the lowest empty state are means over any states that are degenerate with them. Those within 0.3 eV can differ, since a flatter band nearby can outweigh that state.", "The rest of the states lies in shells that aren't named, such as most elements' outer s, or in no orbital, as between the atoms. Most metals' empty p shells aren't projected on, so their neighbours' counts and shares take in part of that weight.", "These states are calculated without spin–orbit coupling, which would split At 6p and Rb 4p, and could mix or swap the make-up of the band edges.", "The remaining notes are on the crystal's structure and ground state.", "Nearly all the compounds of At from which the hull is built are copies of like elements' compounds, so a missing competing phase is likelier than usual.", "Spin–orbit coupling, left out unless a result names it, is strong in At. In our r²SCAN tests it raised four astatides' formation energies by 0.2 eV per At atom, lowered KAtF₄'s by as much, and narrowed the astatides' gaps by up to 0.9 eV.", "The ground state's two gaps alone don't show whether spin–orbit coupling has inverted the bands.", "With spin–orbit coupling a gap in r²SCAN+rVV10 is usually too narrow, unless the bands are inverted, so it needn't be nearer the real one than the gap without."], "caution": "The crystal's structure or ground state is in some doubt; see the notes after the results.", "structure": {"cell": {"a": 4.236, "c": 8.162}, "sites": [["Rb", "1a", 0, 0, 0], ["At", "2h", 0.5, 0.5, 0.3215], ["F", "1c", 0.5, 0.5, 0]], "relaxed_in": "r²SCAN+rVV10", "starting_structure": "a guess, made by putting other elements into another crystal's structure, with its cell estimated from like compounds, by learned potentials and a fit to DFT's volumes"}, "values": {"filled_shells": {"Rb 4p": {"electrons_per_atom": 6.0, "centre_eV": -11.02, "lower_mark_eV": -11.1, "upper_mark_eV": -10.9}, "At 6p": {"electrons_per_atom": 4.9, "centre_eV": -2.17, "lower_mark_eV": -4.3, "upper_mark_eV": -0.6}, "F 2p": {"electrons_per_atom": 5.7, "centre_eV": -4.19, "lower_mark_eV": -5.4, "upper_mark_eV": -2.8}}, "shares_within_0.3_eV_of_the_valence_band_top_percent": {"At 6p": 98, "F 2p": 2, "the rest": 1}, "shares_within_0.3_eV_of_the_conduction_band_bottom_percent": {"At 6p": 75, "F 2p": 2, "the rest": 23}, "shares_of_the_highest_filled_state_percent": {"At 6p": 97, "F 2p": 2}, "shares_of_the_lowest_empty_state_percent": {"At 6p": 71, "the rest": 29}}, "ground_state": {"method": "r²SCAN+rVV10", "program": "our DFT code", "energy_above_hull_meV_per_atom": 85, "magnetic_order": "none"}, "notes_on_the_results": {"notes": ["The highest energy at which Rb 4p holds most of the states is −10.83 eV, and the next band begins 5.00 eV above that.", "The remaining notes are on the crystal's structure and ground state.", "In r²SCAN+rVV10, a gap as narrow as this crystal's is often half the real one, or less."]}, "run_times": {"this_property": ["Our DFT code, r²SCAN+rVV10 single point with density of states (4 atoms, 196 k-points, 1,183-point k-mesh for the density of states): 10 s on 4 vCPUs (AMD EPYC)."]}}